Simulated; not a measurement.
{"formula": "Mg4P6N12Se", "space_group": "I-43m", "property": "surface energy and band edges", "of": {"face": "(2 1 1)", "terminations": ["2 N, with N at 0.40 Å beneath it as cut", "2 P, with 2 N at 0.31 Å and N at 0.42 Å beneath it as cut"]}, "method": {"name": "r²SCAN on a slab", "program": "dft"}, "notes": ["The cut breaks 4.7 P–N (1.63 Å), 3.5 Mg–N (2.06 Å) and 1.2 Mg–Se (2.55 Å) bonds per nm², for the two new faces together.", "The slab's two sides differ, so its energy and stress are their means, and any pair of numbers is in the order of the terminations.", "The slab is bare and stoichiometric. A learned potential (PET-OMat) chose its cut.", "The remaining notes are on the crystal's structure and ground state.", "The gap in r²SCAN is typically 20 to 30% too narrow, by our tests."], "caution": "Some of these results are doubtful; see the notes after them.", "structure": {"cell": {"a": 8.331}, "sites": [["Mg", "8c", 0.177, 0.177, 0.177], ["P", "12d", 0.25, 0.5, 0], ["N", "24g", 0.1436, 0.1436, 0.4202], ["Se", "2a", 0, 0, 0]], "relaxed_in": "r²SCAN", "starting_structure": "a guess, made by putting other elements into another crystal's structure, and relaxing or resizing it with learned potentials", "slab": {"atoms": 138, "thickness_A": 20.4, "surface_cell": {"a": 7.21, "b": 11.78, "gamma": 90.0}}}, "values": {"mean_surface_energy_J_per_m2": null, "ionisation_energy_eV": null, "electron_affinity_eV": null}, "ground_state": {"method": "r²SCAN", "program": "dft", "energy_above_hull_meV_per_atom": 0, "magnetic_order": "none"}, "notes_on_the_results": {"notes": ["As cut, the slab has an electric field inside, from a polar cut or from charge that passes between its sides, and it wasn't relaxed. Another termination of this face needn't have one. Such a field tilts a slab's levels, and makes its energy depend on its thickness. So its figures are unreliable, and none is given as a value."], "on_the_method": {"known_error": "None applies, since it gives no value."}}, "run_times": {"this_property": ["The learned potential PET-OMat, first guess at the structure, which DFT may not use (23 atoms): 10 s on 4 vCPUs (AMD EPYC).", "The learned potential PET-OMat, screening and relaxations of candidate slabs, 4 runs: from 2.0 min (at most 128 atoms, 1 face) to 7.6 min (at most 128 atoms, 6 faces) on 16 vCPUs, summing to 19 min.", "r²SCAN single point, 20 runs: from 18 s (69 atoms, 9 k-points, cell with vacuum) to 7.9 min (138 atoms, 40 k-points, cell with vacuum) on 16 vCPUs, summing to 34 min.", "r²SCAN single point, 4 runs: from 12 s (23 atoms, 54 k-points) to 42 s (69 atoms, 4 k-points, cell with vacuum) on 4 vCPUs (Intel Xeon), summing to 89 s.", "r²SCAN relaxation in a fixed cell, 7 runs (cell with vacuum): from 20 s (69 atoms, 4 k-points, 6 steps) to 6.9 min (138 atoms, 20 k-points, 8 steps) on 16 vCPUs, summing to 15 min.", "r²SCAN single point with band energies, 2 runs (cell with vacuum): 79 s (115 atoms, 9 k-points, bands at 16 k-points) and 2.3 min (138 atoms, 6 k-points, bands at 14 k-points) on 16 vCPUs (AMD EPYC).", "r²SCAN single point with band energies (23 atoms, 3×3×3 k-mesh, bands at 1 k-point): 8 s on 4 vCPUs (Intel Xeon).", "HSE06 single point with band energies (23 atoms, 3×3×3 k-mesh, bands at 2 k-points): 20 s on 16 vCPUs (AMD EPYC).", "HSE06 single point, 3 runs (cell with vacuum): from 78 s (69 atoms, 4 k-points) to 5.0 min (92 atoms, 6 k-points) on 16 vCPUs, summing to 8.7 min.", "Together these used 21 vCPU-hours.", "These runs were for 6 cuts of its faces together."]}}